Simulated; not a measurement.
{"property": "how strain changes a point defect's energies", "host": "4H-SiC", "formula": "SiC", "defect": "Os on a site of Si", "symbol": "Os_Si", "method": "Plane-wave PAW DFT, in a supercell of 400 sites with one k-point at Γ, Gaussian smearing of 0.01 eV and no symmetry, at 0 K and without vibrations, dispersion or spin–orbit coupling. Each charge starts from its own lowest site, structure and spin, which a search of many sites, rebonded shapes and random moves had found in r²SCAN and HSE06, without strain. HSE06 relaxed the atoms to 0.005 eV/Å without strain, and to 0.01 at each strain of the series. DD-r²SCAN and r²SCAN each moved the atoms again, without strain. Each method has its own lattice and elastic constants, and its cutoff's middle is 390 eV in HSE06, 570 eV in DD-r²SCAN and 570 eV in r²SCAN. DD-r²SCAN is a dielectric-dependent global hybrid on r²SCAN, whose 15.1% of exact exchange is the inverse of r²SCAN's optical permittivity. G₀W₀ gives only the slope of the host's gap, on r²SCAN's orbitals and lattice and among 6×6×2 k-points. Each relaxed cell was searched for lower electronic states, with an open shell's net spin held. A strained one starts from the unstrained structure and magnetic order, so another form may come lower under strain. Dipoles come from the stress less the perfect supercell's, averaged over the defect's own symmetry. Charged formation energies have Kumagai and Oba's correction, with r²SCAN's static permittivity and its slope in the strain. Their dipoles take the band edge's own slope, in place of the program's estimated offset.", "known_error": "Against measurements, and as a share of their mean size, HSE06 missed the volumes of 12 dopants in Si, Ge, GaAs and diamond by 20% on average, the pressure shifts of 16 levels in Si, Ge, GaAs and InP by 19%, and the traceless dipoles of 6 defects in Si and diamond by 26%, with every clear sign right. Most of those levels' shifts are largely the band's own. No other host was checked, and so no oxide or nitride.", "definitions": "Strain and stress are positive in tension. The conventional cell's a lies along x and its b in the plane of x and y, and tensors are listed as xx, yy, zz, yz, xz and xy. The elastic dipole is minus the formation energy's slope in the strain, with the atoms' chemical potentials fixed. The relaxation volume is that energy's slope in the pressure, where 1 Å³ is 6.24 meV/GPa. It's the crystal's change of volume at a fixed number of sites. An atom's listed neighbours are only its nearest, and may leave out bonds that are over about a tenth longer. A charged defect's values depend on where its electrons go, and have the Fermi level tied to the valence band's top unless they name the conduction band. Where a strain splits either edge, dipoles and slopes take its mean, while the series takes the highest valence state and the lowest conduction one. Under biaxial strain the crystal is a film on the named plane with a free face, and under uniaxial stress a bar along the named direction with free sides, both by linear elasticity. Slopes are for the printed orientation under each equivalent plane or direction. The series takes at each sign the one that lowers the energy most, as if the defect could turn. Each charge is oriented and turned by itself, so the difference of two charges' printed slopes needn't be a level's. The values hold only for the printed form and its copies under the host's symmetry. Any form on an unlike site or along an unlike bond (basal instead of along c, or the reverse) wasn't strained, though it can lie close in energy and have slopes of the other sign.", "notes": ["By the search it can also take the charge +2, at which it wasn't strained."], "host_crystal": {"space_group": "P6_3mc", "a_b_c_Å": {"HSE06": [3.073, 3.073, 10.056], "DD-r²SCAN": [3.069, 3.069, 10.048], "r²SCAN": [3.078, 3.078, 10.077]}, "volume_per_atom_Å3": {"HSE06": 10.28, "DD-r²SCAN": 10.25, "r²SCAN": 10.33}, "bulk_modulus_GPa": {"HSE06": 233, "DD-r²SCAN": 235, "r²SCAN": 227}, "elastic_constants_in_HSE06_GPa": {"C11": 528, "C12": 115, "C13": 58, "C33": 577, "C44": 171, "C66": 207}, "band_gap_eV": {"HSE06": 3.15, "DD-r²SCAN": 3.51, "r²SCAN": 2.61}, "gap_under_pressure_meV_per_GPa": {"HSE06": 2.4, "DD-r²SCAN": 3.0, "r²SCAN": 2.3, "G₀W₀": 4.4}, "dipole_to_add_per_unit_charge_for_the_conduction_band_in_HSE06_eV": [-2.6, -2.6, 6.7, 0.0, 0.0, 0.0]}, "states": [{"charge": 1, "net_spin_μB": 1, "structure_in_HSE06": {"point_group_within_0.04_Å": "m", "in_words": "One Os has 4 C at 1.95 to 1.98 Å, and lies on a site of Si, which in the perfect crystal has 4 neighbours at a mean 1.88 Å. The largest moments, in μB, are 0.65 on Os.", "nearest_atoms_Å": ["Os 0.00 0.00 0.00", "C 0.00 1.87 -0.58", "C 1.60 -0.95 -0.61", "C -1.60 -0.95 -0.61", "C 0.00 0.01 1.98"]}, "Bader_charges_and_volumes_in_HSE06": "Os +1.03 e and 14.4 Å³; the perfect host's C -2.87 e and 16.3 Å³; the perfect host's Si +2.87 e and 4.3 Å³", "elastic_dipole_eV": {"HSE06": [9.2, 10.8, 4.0, 1.0, 0.0, 0.0], "DD-r²SCAN": [9.5, 11.1, 4.2, 0.9, 0.0, 0.0], "r²SCAN": [9.6, 10.9, 4.2, 0.9, 0.0, 0.0]}, "relaxation_volume_Å3": {"HSE06": 5.5, "DD-r²SCAN": 5.6, "r²SCAN": 5.8}, "relaxation_volume_with_the_Fermi_level_at_the_conduction_band_Å3": {"HSE06": 5.9, "DD-r²SCAN": 6.1, "r²SCAN": 6.2}, "slopes_of_the_formation_energy": {"meV_per_%_of_biaxial_strain": {"(0 0 1)": {"HSE06": -192, "DD-r²SCAN": -199, "r²SCAN": -197}}, "meV_per_%_of_strain_under_uniaxial_stress": {"[1 0 0]": {"HSE06": -67, "DD-r²SCAN": -70, "r²SCAN": -71}, "[1 1 0], [0 1 0]": {"HSE06": -81, "DD-r²SCAN": -84, "r²SCAN": -83}}}}, {"charge": 0, "net_spin_μB": 0, "structure_in_HSE06": {"point_group_within_0.1_Å": "3m", "in_words": "One Os has 4 C at 1.98 to 2.01 Å, and lies on a site of Si, which in the perfect crystal has 4 neighbours at a mean 1.89 Å.", "nearest_atoms_Å": ["Os 0.00 0.00 0.00", "C 1.61 0.93 -0.67", "C 0.00 -1.86 -0.67", "C -1.61 0.93 -0.67", "C 0.00 0.00 2.01"]}, "Bader_charges_and_volumes_in_HSE06": "Os +0.84 e and 15.1 Å³", "elastic_dipole_eV": {"HSE06": [8.6, 8.6, 9.1, 0.0, 0.0, 0.0], "DD-r²SCAN": [8.9, 8.9, 9.4, 0.0, 0.0, 0.0], "r²SCAN": [8.6, 8.6, 9.0, 0.0, 0.0, 0.0]}, "relaxation_volume_Å3": {"HSE06": 6.1, "DD-r²SCAN": 6.2, "r²SCAN": 6.2}, "slopes_of_the_formation_energy": {"meV_per_%_of_biaxial_strain": {"(0 0 1)": {"HSE06": -154, "DD-r²SCAN": -161, "r²SCAN": -156}}, "meV_per_%_of_strain_under_uniaxial_stress": {"[1 0 0], [1 1 0], [0 1 0]": {"HSE06": -61, "DD-r²SCAN": -64, "r²SCAN": -62}}}}, {"charge": -1, "net_spin_μB": 1, "structure_in_HSE06": {"point_group_within_0.04_Å": "3m", "in_words": "One Os has 4 C at 2.00 to 2.06 Å, and lies on a site of Si, which in the perfect crystal has 4 neighbours at a mean 1.89 Å. The largest moments, in μB, are 0.37 on Os.", "nearest_atoms_Å": ["Os 0.00 0.00 0.00", "C 1.63 0.94 -0.69", "C 0.00 -1.88 -0.69", "C -1.63 0.94 -0.69", "C 0.00 0.00 2.06"]}, "Bader_charges_and_volumes_in_HSE06": "Os +0.71 e and 15.6 Å³", "elastic_dipole_eV": {"HSE06": [6.8, 6.8, 15.7, 0.0, 0.0, 0.0], "DD-r²SCAN": [7.1, 7.1, 16.2, 0.0, 0.0, 0.0], "r²SCAN": [6.6, 6.6, 15.6, 0.0, 0.0, 0.0]}, "relaxation_volume_Å3": {"HSE06": 6.7, "DD-r²SCAN": 7.0, "r²SCAN": 6.8}, "relaxation_volume_with_the_Fermi_level_at_the_conduction_band_Å3": {"HSE06": 6.4, "DD-r²SCAN": 6.5, "r²SCAN": 6.5}, "slopes_of_the_formation_energy": {"meV_per_%_of_biaxial_strain": {"(0 0 1)": {"HSE06": -104, "DD-r²SCAN": -113, "r²SCAN": -105}}, "meV_per_%_of_strain_under_uniaxial_stress": {"[1 0 0], [1 1 0], [0 1 0]": {"HSE06": -41, "DD-r²SCAN": -45, "r²SCAN": -42}}}}], "levels": [{"transition": "(+1/0)", "notes": ["These charges' lowest forms are different centres, on unlike sites. So this level and its shifts hold only if the defect can move from one to the other."], "above_the_valence_band_eV": {"HSE06": 1.04, "DD-r²SCAN": 1.2, "r²SCAN": 0.72}, "growth_of_its_distance_from_the_valence_band_meV_per_GPa": {"HSE06": 3, "DD-r²SCAN": 4, "r²SCAN": 2}, "growth_of_its_distance_from_the_conduction_band_meV_per_GPa": {"HSE06": -1, "DD-r²SCAN": -1, "r²SCAN": 0}}, {"transition": "(0/-1)", "above_the_valence_band_eV": {"HSE06": 2.77, "DD-r²SCAN": 2.94, "r²SCAN": 2.39}, "growth_of_its_distance_from_the_valence_band_meV_per_GPa": {"HSE06": 4, "DD-r²SCAN": 5, "r²SCAN": 4}, "growth_of_its_distance_from_the_conduction_band_meV_per_GPa": {"HSE06": -2, "DD-r²SCAN": -2, "r²SCAN": -2}}], "agreement_of_the_methods": "Each of the defect's volumes and slopes has 3 methods. Of the 13 that aren't close to zero, they agree on every sign, and their range is a median 5% of the largest size. They agree on the order of the charges' volumes.", "series_in_HSE06": {"hydrostatic_pressure": {"volume_change_%": [-1.5, 0.0, 1.5], "pressure_GPa": [3.6, 0.0, -3.38], "band_gap_eV": [3.154, 3.146, 3.137], "charge_+1": {"change_in_formation_energy_meV": [122, 0, -117], "the_same_at_the_conduction_band_meV": [131, 0, -126], "mean_distance_from_Os_to_its_4_nearest_C_Å": [1.957, 1.963, 1.969]}, "charge_0": {"change_in_formation_energy_meV": [135, 0, -129], "mean_distance_from_Os_to_its_4_nearest_C_Å": [1.981, 1.988, 1.995]}, "charge_-1": {"change_in_formation_energy_meV": [149, 0, -144], "mean_distance_from_Os_to_its_4_nearest_C_Å": [2.008, 2.016, 2.023]}, "(+1/0)_between_different_centres_above_the_valence_band_eV": [1.057, 1.045, 1.033], "(0/-1)_above_the_valence_band_eV": [2.788, 2.774, 2.759]}, "biaxial_strain_on_(0 0 1)": {"strain_%": [-2.0, -1.0, 0.0, 1.0, 2.0], "stress_GPa": [-13.71, -6.58, 0.0, 6.06, 11.62], "volume_change_per_unit_strain": 1.8, "band_gap_eV": [2.986, 3.073, 3.146, 3.145, 3.042], "rise_of_the_valence_top_beyond_its_mean_slope_meV": [14, 3, 0, 62, 158], "charge_+1": {"change_in_formation_energy_meV": [400, 197, 0, -130, -224], "the_same_at_the_conduction_band_meV": [240, 124, 0, -131, -328], "mean_distance_from_Os_to_its_4_nearest_C_Å": [1.947, 1.955, 1.963, 1.972, 1.98]}, "charge_0": {"change_in_formation_energy_meV": [316, 156, 0, -152, -300], "mean_distance_from_Os_to_its_4_nearest_C_Å": [1.972, 1.98, 1.988, 1.996, 2.004]}, "charge_-1": {"change_in_formation_energy_meV": [189, 99, 0, -166, -366], "mean_distance_from_Os_to_its_4_nearest_C_Å": [1.999, 2.007, 2.016, 2.024, 2.033]}, "(+1/0)_between_different_centres_above_the_valence_band_eV": [0.961, 1.004, 1.045, 1.022, 0.969], "(0/-1)_above_the_valence_band_eV": [2.647, 2.717, 2.774, 2.76, 2.708]}, "uniaxial_stress_along_[1 0 0]_unless_another_is_named": {"strain_%": [-1.0, 0.0, 1.0], "stress_GPa": [-5.12, 0.0, 4.87], "volume_change_per_unit_strain": 0.71, "band_gap_eV": [3.04, 3.146, 3.068], "rise_of_the_valence_top_beyond_its_mean_slope_meV": [55, 0, 50], "charge_+1": {"direction": ["[1 0 0]", null, "[1 1 0]"], "change_in_formation_energy_meV": [119, 0, -34], "the_same_at_the_conduction_band_meV": [13, 0, -112], "mean_distance_from_Os_to_its_4_nearest_C_Å": [1.96, 1.963, 1.967]}, "charge_0": {"change_in_formation_energy_meV": [60, 0, -62], "mean_distance_from_Os_to_its_4_nearest_C_Å": [1.985, 1.988, 1.991]}, "charge_-1": {"change_in_formation_energy_meV": [-16, 0, -92], "mean_distance_from_Os_to_its_4_nearest_C_Å": [2.012, 2.016, 2.019]}, "(+1/0)_between_different_centres_above_the_valence_band_eV": [0.985, 1.045, 1.016], "(0/-1)_above_the_valence_band_eV": [2.698, 2.774, 2.743]}}, "run_times": ["HSE06 relaxation and search for lower states of the perfect supercell, in the DFT code (400 atoms): 36 s on one H200.", "HSE06 relaxation and search for lower states, in the DFT code, 3 runs (400 atoms): 40 to 90 s each on one H200.", "HSE06 relaxations and searches for lower states under strain of the perfect supercell, in the DFT code, 3 runs (400 atoms): 63 to 113 s each on one H200.", "HSE06 relaxations and searches for lower states under strain of the perfect supercell, in the DFT code (400 atoms): 61 s on one H100.", "HSE06 relaxations and searches for lower states under strain, in the DFT code, 3 runs (400 atoms): 248 to 590 s each on one H200.", "DD-r²SCAN relaxation and search for lower states of the perfect supercell, in the DFT code (400 atoms): 55 s on one H200.", "DD-r²SCAN relaxation and search for lower states, in the DFT code, 3 runs (400 atoms): 67 to 105 s each on one H200.", "r²SCAN relaxation and search for lower states of the perfect supercell, in the DFT code (400 atoms): 135 s on 16 vCPUs (AMD EPYC).", "r²SCAN relaxation and search for lower states, in the DFT code, 3 runs (400 atoms): 205 to 681 s each on 16 vCPUs (AMD EPYC, Intel Xeon)."]}